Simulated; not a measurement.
{"material": "Imm2 Cu₂SnTe₃(010) on P-4m2 InGaSb₂(112) [zincblende (110)]", "family": "metals on semiconductors and insulators", "design": {"substrate": "InGaSb2", "film": "Cu2SnTe3", "fit": 1}, "method": "One abrupt interface between two stoichiometric slabs in vacuum, at 0 K, with the film strained to the substrate. Indices are on the axes of each space group's standard setting. Each crystal was relaxed beforehand in r²SCAN+rVV10 in VASP. The learned potential PET-MAD ranked its faces and endings, and with D3 chose the arrangement, and but for magnetic metals and some other magnets set the film's thinning and inner displacements and each slab's far face, which DFT holds as they are. r²SCAN+rVV10 in our DFT code (PAW, 480 eV, dipole correction) relaxed up to 6 Å on each side of the interface, and the same atoms of each slab alone, for up to three pairs of endings. The values are those of the pair with the highest work of separation less the cost of its two cuts, which is the potential's less what the bare slabs gain in DFT. Band edges are those of the unstrained bulk crystals in HSE06, plus any spin–orbit shift from r²SCAN in VASP, lined up by the atoms' potentials in each slab's middle, and followed to the interface along any field there.", "check_against_measurements": {"summary": "The barriers were compared with published measurements on 249 pairs, whatever face was measured and with a pair's two barriers related by its measured gap, and were 0.45 eV off for electrons and 0.53 for holes (root mean square), with the largest misses on wide gaps. Their differences between two substrates under one metal beat predicting none, though for electrons only narrowly without the gaps of over 5 eV, but those between two metals on one substrate didn't: they were 0.44 eV off against 0.38, though 70% of those measured at 0.2 eV or more had the right sign. The works were compared with those of 62 pairs, mostly from liquid drops on ceramics or glass and then raised by 28% (the median by which the solid metals' calculated surface energies exceed their liquids' measured surface tensions), and were 0.76 J/m² too high on average, most of all on nitrides, SiC and diamond, and their differences were worse than predicting none (1.04 against 0.54 J/m²). The dipole is unchecked. Where two metals' barriers were calculated to differ by 0.65 eV or more, the measured difference was typically a third of that, so a ranking of metals is the calculation's, and may not hold in real contacts. The 25 electron barriers that were calculated at 0.6 eV or less, with 1.5 eV or more for holes, were 0.5 eV too low on average. About a fifth of the library was added after this comparison: most of its magnets, ordered alloys and semimetals, every crystal of over 24 atoms, and those with Pr, Nd or a noble gas. Eleven electron barriers with those metals, seven of them Cr's, were then 0.77 eV off, or 0.43 without Cr on BN, which was 2.2 eV too low. Three more were stopped unfinished.", "properties": {"electron barrier": {"bar": "missed, with an error in a change of substrate of 0.63 eV, against a bar of 0.40 and 1.31 for predicting no change", "least_change_taken_as_resolved": "0.65 eV"}, "hole barrier": {"bar": "missed, with an error in a change of substrate of 0.80 eV, against a bar of 0.40 and 1.71 for predicting no change", "least_change_taken_as_resolved": "0.8 eV"}}, "failed": {"a barrier's change between two metals on one substrate": "an error of 0.44 eV, against a bar of 0.40 and 0.38 for predicting no change", "work of separation": "an error in a change of 1.04 J/m², against a bar of 0.45 and 0.54 for predicting no change"}}, "known_limit": "Against measurements of liquid metals on crystals with a gap, this method's works of separation did worse than predicting no change. They are those of ideal, clean faces, and can be many times the measured ones, above all on diamond, SiC and nitrides.", "warnings": ["InGaSb₂ is a small ordered cell, which stands for a crystal whose mixed atoms are usually disordered. Its gap and band edges may differ from a random one's by a few tenths of an eV.", "Nothing tests how far the two crystals would react in time, or whether this interface could be grown. Other faces, endings or oxygen contents can give very different values."], "caution": "Some of these results are doubtful; see the notes after them.", "substrate": {"formula": "InGaSb2", "space_group": "P-4m2", "lattice_lengths_A": [4.445, 4.445, 6.388], "face": "(112)", "cells_in_the_ending": 1, "outer_planes_before_relaxing": "InGaSb₂, InGaSb₂ at 2.3 Å", "on_the_relaxed_bare_face": "each element's outermost atom lies at a depth of 0.0 Å for Sb, 0.8 Å for In and 0.9 Å for Ga", "hse06_gap_eV": 0.11, "r2scan_rvv10_gap_without_spin_orbit_coupling_eV": 0.06, "spin_orbit_coupling_included": true, "bare_ionisation_energy_eV": 4.49, "bare_electron_affinity_eV": 4.38}, "film": {"formula": "Cu2SnTe3", "space_group": "Imm2", "lattice_lengths_A": [4.349, 12.919, 6.039], "face": "(010)", "cells_in_the_ending": 1, "outer_planes_before_relaxing": "CuTe, SnTe at 2.3 Å", "on_the_relaxed_bare_face": "each element's outermost atom lies at a depth of 0.0 Å for Te, 0.7 Å for Cu and 2.3 Å for Sn", "note": "The lattice lengths are the unstrained crystal's, and the bare levels the strained film's.", "bare_work_function_eV": 4.7}, "fit": "2 cells of Cu₂SnTe₃(010) on 1 of InGaSb₂(112), with [001] along [1-10], in 56.3 Å² and 64 atoms; the film is strained by +4.1% and +3.0% in the plane and −2.5% along its normal", "values": {"electron_barrier_eV": 0.33, "hole_barrier_eV": -0.22, "work_of_separation_J_per_m2": 0.92, "shortest_distance_across_A": 2.54, "interface_dipole_eV": -0.01}, "standard_errors": {"electron_barrier_eV": 0.22, "hole_barrier_eV": 0.22, "interface_dipole_eV": 0.22}, "definitions": {"electron_barrier_eV": "The substrate's conduction edge less the Fermi level.", "hole_barrier_eV": "The Fermi level less the substrate's valence edge.", "work_of_separation_J_per_m2": "The energy to part the interface into two relaxed slabs, with the film still strained.", "shortest_distance_across_A": "The shortest distance between an atom of the substrate and one of the film.", "interface_dipole_eV": "How far joining raises the film's levels against the substrate's, from where a common vacuum level puts them.", "standard_errors": "Rough allowances for tied endings, a field in a slab, charge in r²SCAN's bands or a semimetal's gap on the k-mesh. They aren't statistical, and leave out the method's own error."}, "search": ["the learned potential PET-MAD, with D3's dispersion, relaxed 32 placings, and has a work of separation of 0.95 J/m² for this one", "InGaSb₂ ends, before relaxing and in one cell of its face, in InGaSb₂, InGaSb₂ at 2.3 Å", "Cu₂SnTe₃ ends, before relaxing and in one cell of its face, in CuTe, SnTe at 2.3 Å", "InGaSb₂'s indices are on its ordered cell's axes, and its (112) is the (110) face of its parent zincblende"], "other_endings": [], "bonding": "shortest distance across 2.54 Å (Cu–Sb, the film's atom first); contacts within 1.17 times their covalent radii and 0.7 Å of both atoms' shortest: Cu–Sb 3.6 per nm² at 2.54 Å, Te–Ga 1.8 per nm² at 2.78 Å, Te–In 1.8 per nm² at 2.92 Å", "structure": {"cell_A": [[6.286, 0.0, 0.0], [0.0, 8.962, 0.0], [0.0, 0.0, 48.0]], "symbols": "Sb In Ga Sb Sb In Ga Sb Sb In Ga Sb Sb In Ga Sb Sb In Ga Sb Sb In Ga Sb Sb In Ga Sb Sb In Ga Sb Sb In Ga Sb Sb In Ga Sb Te Cu Sn Te Cu Te Te Cu Sn Te Cu Te Te Cu Sn Te Cu Te Te Cu Sn Te Cu Te", "substrate_atoms": 40, "positions_from_the_learned_potential_A": [[1.5, 8.56, 7.34], [2.68, 1.99, 8.18], [2.7, 6.4, 8.25], [1.28, 4.32, 7.49], [4.77, 6.37, 9.87], [0.08, 8.69, 9.82], [0.04, 4.2, 9.87], [4.76, 2.04, 10.03], [1.57, 4.15, 12.08], [3.14, 6.47, 12.16], [3.14, 1.99, 12.16], [1.57, 8.79, 12.23], [4.71, 1.94, 14.32], [0.0, 4.26, 14.4], [0.0, 8.74, 14.4], [4.71, 6.58, 14.48], [1.57, 8.7, 16.56], [3.14, 2.06, 16.64], [3.14, 6.54, 16.64], [1.57, 4.38, 16.72], [4.71, 6.5, 18.8], [0.0, 8.82, 18.88], [0.0, 4.34, 18.88], [4.71, 2.17, 18.96], [1.57, 4.29, 21.04], [3.14, 6.61, 21.12], [3.14, 2.13, 21.12], [1.57, 8.93, 21.2], [4.7, 2.07, 23.28], [6.28, 4.38, 23.36], [6.28, 8.87, 23.35], [4.72, 6.7, 23.43], [1.59, 8.81, 25.48], [3.18, 2.16, 25.64], [3.17, 6.65, 25.62], [1.59, 4.49, 25.65], [4.56, 6.59, 27.87], [6.16, 8.89, 27.7], [6.16, 4.46, 27.7], [4.68, 2.28, 27.98], [4.65, 2.18, 40.66], [5.61, 8.9, 39.95], [3.13, 2.18, 38.37], [1.31, 4.42, 38.38], [6.1, 4.42, 36.23], [4.75, 2.18, 36.1], [1.6, 4.43, 34.32], [2.93, 2.18, 34.27], [6.25, 8.91, 32.06], [4.41, 2.2, 32.13], [3.03, 2.24, 29.93], [1.78, 8.91, 29.88], [4.65, 6.66, 40.66], [5.61, 4.41, 39.95], [3.13, 6.66, 38.37], [1.31, 8.9, 38.38], [6.1, 8.9, 36.23], [4.75, 6.66, 36.1], [1.6, 8.9, 34.33], [2.95, 6.67, 34.25], [6.23, 4.42, 32.07], [4.42, 6.66, 32.1], [3.04, 6.64, 29.91], [1.65, 4.45, 29.81]], "relaxed_positions_A": [[1.5, 8.56, 7.34], [2.68, 1.99, 8.18], [2.7, 6.4, 8.25], [1.28, 4.32, 7.49], [4.77, 6.37, 9.87], [0.08, 8.69, 9.82], [0.04, 4.2, 9.87], [4.76, 2.04, 10.03], [1.57, 4.15, 12.08], [3.14, 6.47, 12.16], [3.14, 1.99, 12.16], [1.57, 8.79, 12.23], [4.71, 1.94, 14.32], [0.0, 4.26, 14.4], [0.0, 8.74, 14.4], [4.71, 6.58, 14.48], [1.57, 8.7, 16.56], [3.14, 2.06, 16.64], [3.14, 6.54, 16.64], [1.57, 4.38, 16.72], [4.71, 6.5, 18.8], [0.0, 8.82, 18.88], [0.0, 4.34, 18.88], [4.71, 2.17, 18.96], [1.57, 4.29, 21.04], [3.14, 6.61, 21.12], [3.14, 2.13, 21.12], [1.57, 8.93, 21.2], [4.7, 2.06, 23.28], [6.28, 4.38, 23.35], [6.28, 8.87, 23.35], [4.72, 6.71, 23.43], [1.58, 8.81, 25.49], [3.17, 2.16, 25.64], [3.17, 6.66, 25.61], [1.59, 4.49, 25.65], [4.54, 6.58, 27.89], [6.15, 8.87, 27.7], [6.16, 4.47, 27.68], [4.68, 2.28, 27.99], [4.65, 2.18, 40.67], [5.62, 8.9, 39.97], [3.13, 2.19, 38.38], [1.32, 4.43, 38.39], [6.11, 4.43, 36.24], [4.76, 2.19, 36.11], [1.6, 4.43, 34.35], [2.93, 2.18, 34.28], [6.27, 8.92, 32.07], [4.4, 2.19, 32.13], [3.03, 2.25, 29.93], [1.79, 8.91, 29.9], [4.65, 6.66, 40.67], [5.62, 4.42, 39.97], [3.13, 6.67, 38.38], [1.32, 8.91, 38.39], [6.11, 8.91, 36.24], [4.76, 6.67, 36.11], [1.59, 8.91, 34.35], [2.95, 6.67, 34.26], [6.25, 4.42, 32.09], [4.42, 6.67, 32.11], [3.02, 6.63, 29.92], [1.65, 4.44, 29.83]], "largest_force_eV_per_A": 0.015}, "notes_on_the_results": {"warnings": ["r²SCAN inverts InGaSb₂'s bands, at least with spin–orbit coupling, so its shifts are those of its p and s levels at Γ, which were told apart once beforehand. Its edges are less sure for that.", "The Fermi level has reached r²SCAN's own valence band, whose carriers hold it back, so the barriers are less sure. The edges are read just behind the relaxed atoms.", "A negative barrier's size isn't reliable, since the edges were corrected after the charge had settled, and the k-mesh misses the band's extremum. It means that there is little or no barrier, and that the other is about the gap.", "Cu₂SnTe₃ has few states at its Fermi level, which its faces, strain or doping can therefore move, and it's calculated without spin–orbit coupling. On this k-mesh its slab shows a gap of 0.15 eV, within which that level is unsure, and the standard errors allow half of it."]}, "run_times": ["structure search with the learned potential PET-MAD and D3 (64 atoms): 131 s on 16 vCPUs (AMD EPYC).", "r²SCAN+rVV10 potentials and edges of a bulk crystal in our DFT code (4 atoms): 4 s on 16 vCPUs (AMD EPYC).", "HSE06 band edges of a bulk crystal in our DFT code (4 atoms): 6 s on 16 vCPUs (AMD EPYC).", "r²SCAN+rVV10 relaxation of a slab in our DFT code, 3 runs (24 to 64 atoms): 43 to 149 s each on 16 vCPUs (AMD EPYC, Intel Xeon).", "r²SCAN+rVV10 single point of a slab in our DFT code (64 atoms): 233 s on 60 vCPUs (AMD EPYC).", "r²SCAN+rVV10 single point of a slab in our DFT code, 2 runs (24 to 40 atoms): 98 to 157 s each on 16 vCPUs (AMD EPYC)."]}